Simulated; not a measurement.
{"series": "Adsorption of AlMe2Cl on metals with adsorbed O", "what_changes": "the metal, with its usual cover of O", "about": "These values are gathered from the members' own records, and the series may have further members that aren't given here. A pair of members is compared in the methods that have both. The methods disagree on it if two put it in opposite orders, each by more than any stated margin, and it's otherwise too close to tell if one is within that margin. Signs are counted likewise. A percentage is null where the mean size is within the margin. Agreement between methods doesn't show that they're right.", "quantities": [{"quantity": "adsorption energy, in eV", "methods_and_checks": ["Plane-wave PAW DFT, with one adsorbate in a periodic slab's cell. A learned potential proposed the poses, r²SCAN+rVV10 relaxed the best, and the other functionals took its lowest structure, which they relaxed again on metals and left as it was elsewhere, so another form may be lower in them. Each value is for the lowest structure found in which the adsorbate stays whole, counted from the clean slab and the free adsorbate, and is negative for binding. A member that reacted in every start, or in effect in its lowest structure, is missing. Reactions weren't searched for and no barrier was calculated, so a member with no remark on a lower product may be only metastable too. Members can also differ in their cell, as each one's coverage shows, and unlike surfaces in their slab's thickness and in how fully they're ended."], "members": [{"member": "Mo(110), with half a layer of O in threefold hollows (2×1)", "note": "0.9 per nm²; Al bonded to the surface's O at 1.83 Å; counted from the monomer, though its vapour can be largely dimers; the search also met a lower product of a reaction, at -2.75 eV in r²SCAN+rVV10; its class is unchecked against measurements", "r²SCAN+rVV10": -2.13, "rev-vdW-DF2": -1.86, "vdW-DF2": -1.55}, {"member": "Ru(0001), with a quarter layer of O in hcp hollows (2×2)", "note": "1.0 per nm²; Cl bonded to the surface's Ru at 2.45 Å; counted from the monomer, though its vapour can be largely dimers; its class is unchecked against measurements", "r²SCAN+rVV10": -2.34, "rev-vdW-DF2": -2.03, "vdW-DF2": -1.75}, {"member": "W(110), with half a layer of O in threefold hollows (2×1)", "note": "0.9 per nm²; Al bonded to the surface's O at 1.84 Å; counted from the monomer, though its vapour can be largely dimers; the search also met a lower product of a reaction, at -2.40 eV in r²SCAN+rVV10; its class is unchecked against measurements", "r²SCAN+rVV10": -1.91, "rev-vdW-DF2": -1.66, "vdW-DF2": -1.31}, {"member": "Ir(111), with a quarter layer of O in fcc hollows (2×2)", "note": "1.0 per nm²; Al bonded to the surface's O at 1.84 Å; counted from the monomer, though its vapour can be largely dimers; the search also met a lower product of a reaction, at -3.44 eV in r²SCAN+rVV10; its class is unchecked against measurements", "r²SCAN+rVV10": -2.19, "rev-vdW-DF2": -1.89, "vdW-DF2": -1.52}, {"member": "Pt(111), with a quarter layer of O in fcc hollows (2×2)", "note": "0.9 per nm²; Al bonded to the surface's O at 1.85 Å; counted from the monomer, though its vapour can be largely dimers; the search also met a lower product of a reaction, at -3.55 eV in r²SCAN+rVV10; its class is unchecked against measurements", "r²SCAN+rVV10": -1.94, "rev-vdW-DF2": -1.66, "vdW-DF2": -1.39}], "agreement": {"margin": 0.05, "all methods": {"on_each_member's_sign": {"agree": 5, "disagree": 0}, "on_each_pair's_order": {"agree": 8, "disagree": 0, "too_close_to_tell": 2}}, "rev-vdW-DF2 against r²SCAN+rVV10": {"on_each_member's_sign": {"agree": 5, "disagree": 0}, "on_each_pair's_order": {"agree": 8, "disagree": 0, "too_close_to_tell": 2}, "mean_difference": 0.282, "mean_absolute_difference_as_percent_of_the_mean_size": 13.4, "mean_absolute_difference_in_changes_between_members_as_percent_of_their_mean_size": 13.5}, "vdW-DF2 against r²SCAN+rVV10": {"on_each_member's_sign": {"agree": 5, "disagree": 0}, "on_each_pair's_order": {"agree": 8, "disagree": 0, "too_close_to_tell": 2}, "mean_difference": 0.598, "mean_absolute_difference_as_percent_of_the_mean_size": 28.4, "mean_absolute_difference_in_changes_between_members_as_percent_of_their_mean_size": 23.4}}}]}